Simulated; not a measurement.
{"property": "wetting of a surface by a metal: the energies of its first pseudomorphic layers", "metal": "Os", "substrate": "bare MgO(100)", "series": ["Whole layers on bare MgO(100), by the metal", "Whole layers of Os, by the substrate"], "slab": "The slab was cut from the bulk crystal, with 3 planes, of which the lowest is held. Its back is bare and relaxed. Its cell has 6 atoms.", "method": "Plane-wave PAW DFT, with a dipole correction, a 16×16 k-mesh shifted off Γ and 0.15 eV of Gaussian smearing, from which the energies are extrapolated to none. r²SCAN+rVV10 (cutoff 570 eV) chose the structures. PBEsol (510 eV) and rev-vdW-DF2 (510 eV) relaxed those again wherever they give a value, with no wider search. All are on r²SCAN+rVV10's lattice. In the DFT code each final energy had a search for lower electronic states with collinear spins, which doesn't try every magnetic order. There is no spin–orbit, zero-point or thermal term, and no vibrations were calculated. The free atom is in each method's lowest state, which needn't be the real atom's.", "search": "Each layer has one atom in the face's smallest cell. It was relaxed from several symmetric places on each of the lowest stacks so far. Each method then relaxed the best again from a shifted start with no symmetry, while the other places may be saddles. The face's smallest cell allows nothing with a longer period, such as a slightly denser or looser layer, a dislocation, a ripple, or an alloy or antiferromagnetic order within a layer, any of which could lie lower. The clean face is unreconstructed too, which favours wetting where the real one reconstructs.", "definitions": "A layer's energy is the best stack's with it less the best without it, for each atom, over the unstrained bulk metal. If the first is negative, a whole layer is lower than large islands on this bare surface, so the metal wets it in equilibrium. If it's positive, this pseudomorphic layer alone doesn't wet.", "known_errors": "This method missed our own mark against measurements. In r²SCAN+rVV10 the first layer's sign gave the observed growth in 29 of 35 pairs, and wrongly said 'wets' in 1 and 'does not wet' in 5, while guessing that metals alone are wetted gets 29. Most of the latter misses are cobalt's. Real growth needn't be in equilibrium, and no nitride or carbide was among those pairs. On twelve of their own faces, metals' layers, which should be zero, were within 0.04 eV of it (about 1% of their cohesive energies). The smallest cell can hold a layer that isn't stable. ", "layers'_energies_over_the_bulk_metal_eV": {"layer 1": {"r²SCAN+rVV10": 4.35, "PBEsol": 4.47, "rev-vdW-DF2": 4.26}, "layer 2": {"r²SCAN+rVV10": -0.92, "PBEsol": -1.04, "rev-vdW-DF2": -0.99}, "layer 3": {"r²SCAN+rVV10": 1.18, "PBEsol": 1.23, "rev-vdW-DF2": 1.17}}, "agreement_on_the_sign": {"layer 1": "all 3 methods agree", "layer 2": "all 3 methods agree", "layer 3": "all 3 methods agree"}, "first_layer's_change_of_the_surface_energy_J_per_m2": {"r²SCAN+rVV10": 7.93, "PBEsol": 8.14, "rev-vdW-DF2": 7.75}, "first_layer's_binding_against_free_atoms_eV": {"r²SCAN+rVV10": 4.21, "PBEsol": 4.99, "rev-vdW-DF2": 4.46}, "free_atom's_unpaired_electrons": {"r²SCAN+rVV10": 4.0, "PBEsol": 4.0, "rev-vdW-DF2": 4.0}, "bulk_metal_cohesive_energy_eV": {"r²SCAN+rVV10": 8.56, "PBEsol": 9.46, "rev-vdW-DF2": 8.71}, "in_r²SCAN+rVV10": {"surface_cell_ang": [[2.966, 0.0], [0.0, 2.966]], "bulk_metal": "hcp, with a = 2.731 Å and c = 4.309 Å", "principal_strains_of_the_layers_percent": {"against bcc (100) at the same volume per atom": [-2.1, -2.1]}, "clean_slab": {"highest_filled_and_lowest_empty_level_on_the_mesh_from_the_vacuum_eV": [-5.48, -1.31]}, "with 1 layer": {"neighbours_beneath_from_the_first_layer_up": ["1 O at 2.08 Å, and straight above O at a depth of 2.08 Å"], "top_layer's_other_places_over_this_one_eV": {"2 Mg at 2.98 Å and 2 O at 2.99 Å": 0.44, "1 Mg at 3.37 Å, and straight above Mg at a depth of 3.37 Å": 0.71}, "bader_charges_from_the_first_layer_up_e": [-0.2], "Hirshfeld_moments_from_the_first_layer_up_muB": [1.28], "top_layer's_d_band_centre_within_-10_to_8_eV_of_the_Fermi_level_eV": -1.25, "work_function_eV": 4.75, "atoms_ang": ["O 0.000 0.000 2.000", "Mg 1.483 1.483 2.040", "Mg 0.000 0.000 4.107", "O 1.483 1.483 4.133", "Mg 1.483 1.483 6.308", "O 0.000 0.000 6.171", "Os 0.000 0.000 8.256"]}, "with 2 layers": {"neighbours_beneath_from_the_first_layer_up": ["1 O at 2.22 Å, and straight above O at a depth of 2.22 Å", "4 Os at 2.56 Å, and straight above Mg at a depth of 3.58 Å"], "bader_charges_from_the_first_layer_up_e": [-0.16, 0.03], "Hirshfeld_moments_from_the_first_layer_up_muB": [0.12, 0.83], "top_layer's_d_band_centre_within_-10_to_8_eV_of_the_Fermi_level_eV": -1.62, "work_function_eV": 5.19, "atoms_ang": ["O 0.000 0.000 2.000", "Mg 1.483 1.483 2.040", "Mg 0.000 0.000 4.109", "O 1.483 1.483 4.130", "Mg 1.483 1.483 6.282", "O 0.000 0.000 6.181", "Os 0.000 0.000 8.400", "Os 1.483 1.483 9.864"]}, "with 3 layers": {"neighbours_beneath_from_the_first_layer_up": ["1 O at 2.16 Å, and straight above O at a depth of 2.16 Å", "4 Os at 2.65 Å, and straight above Mg at a depth of 3.66 Å", "4 Os at 2.62 Å, and straight above Os at a depth of 3.19 Å"], "bader_charges_from_the_first_layer_up_e": [-0.22, 0.13, -0.06], "Hirshfeld_moments_from_the_first_layer_up_muB": [0.06, 0.13, 1.02], "top_layer's_d_band_centre_within_-10_to_8_eV_of_the_Fermi_level_eV": -1.25, "work_function_eV": 5.12, "atoms_ang": ["O 0.000 0.000 2.000", "Mg 1.483 1.483 2.040", "Mg 0.000 0.000 4.108", "O 1.483 1.483 4.130", "Mg 1.483 1.483 6.291", "O 0.000 0.000 6.171", "Os 0.000 0.000 8.328", "Os 1.483 1.483 9.951", "Os 2.966 2.966 11.523"]}}, "run_times": ["r²SCAN+rVV10 relaxation of a clean slab (6 atoms): 30 s on 16 vCPUs (AMD EPYC).", "r²SCAN+rVV10 relaxation of whole layers, with the search for lower states, in the DFT code, 9 runs (7 to 9 atoms): 111 to 267 s each on 8 vCPUs (AMD EPYC).", "r²SCAN+rVV10 relaxation of whole layers from a shifted start, with no symmetry, in the DFT code, 7 runs (7 to 9 atoms): 88 to 319 s each on 8 vCPUs (AMD EPYC).", "PBEsol relaxation of a clean slab (6 atoms): 5 s on 16 vCPUs (AMD EPYC).", "PBEsol relaxation of whole layers, with the search for lower states, in the DFT code, 3 runs (7 to 9 atoms): 43 to 53 s each on 8 vCPUs (AMD EPYC).", "PBEsol relaxation of whole layers from a shifted start, with no symmetry, in the DFT code, 3 runs (7 to 9 atoms): 59 to 136 s each on 8 vCPUs (AMD EPYC).", "rev-vdW-DF2 relaxation of a clean slab (6 atoms): 7 s on 16 vCPUs (AMD EPYC).", "rev-vdW-DF2 relaxation of whole layers, with the search for lower states, in the DFT code, 3 runs (7 to 9 atoms): 62 to 97 s each on 8 vCPUs (AMD EPYC, Intel Xeon).", "rev-vdW-DF2 relaxation of whole layers from a shifted start, with no symmetry, in the DFT code, 3 runs (7 to 9 atoms): 55 to 189 s each on 8 vCPUs (AMD EPYC).", "r²SCAN+rVV10 single point of a clean slab, with the search for lower states, in the DFT code (6 atoms): 23 s on 16 vCPUs (AMD EPYC).", "r²SCAN+rVV10 states of a free atom in the DFT code (1 atoms): 363 s on 8 vCPUs (AMD EPYC).", "r²SCAN+rVV10 relaxation of a bulk metal in the DFT code (2 atoms): 18 s on 8 vCPUs (AMD EPYC).", "PBEsol single point of a clean slab, with the search for lower states, in the DFT code (6 atoms): 16 s on 16 vCPUs (AMD EPYC).", "PBEsol states of a free atom in the DFT code (1 atoms): 35 s on 8 vCPUs (AMD EPYC).", "PBEsol relaxation of a bulk metal in the DFT code (2 atoms): 10 s on 8 vCPUs (AMD EPYC).", "rev-vdW-DF2 single point of a clean slab, with the search for lower states, in the DFT code (6 atoms): 17 s on 16 vCPUs (AMD EPYC).", "rev-vdW-DF2 states of a free atom in the DFT code (1 atoms): 53 s on 8 vCPUs (AMD EPYC).", "rev-vdW-DF2 relaxation of a bulk metal in the DFT code (2 atoms): 13 s on 8 vCPUs (AMD EPYC)."]}